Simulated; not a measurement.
{"material": "P6₃/mmc Hf₂S(10-10) on F-43m AlP(111)A", "family": "metals on semiconductors and insulators", "design": {"substrate": "AlP", "film": "Hf2S", "fit": 1}, "method": "One abrupt interface between two stoichiometric slabs in vacuum, at 0 K, with the film strained to the substrate. Indices are on the axes of each space group's standard setting. Each crystal was relaxed beforehand in r²SCAN+rVV10 in VASP. The learned potential PET-MAD ranked its faces and endings, and with D3 chose the arrangement, and but for magnetic metals and some other magnets set the film's thinning and inner displacements and each slab's far face, which DFT holds as they are. r²SCAN+rVV10 in our DFT code (PAW, 480 eV, dipole correction) relaxed up to 6 Å on each side of the interface, and the same atoms of each slab alone, for up to three pairs of endings. The values are those of the pair with the highest work of separation less the cost of its two cuts, which is the potential's less what the bare slabs gain in DFT. Band edges are those of the unstrained bulk crystals in HSE06, plus any spin–orbit shift from r²SCAN in VASP, lined up by the atoms' potentials in each slab's middle, and followed to the interface along any field there.", "check_against_measurements": {"summary": "The barriers were compared with published measurements on 249 pairs, whatever face was measured and with a pair's two barriers related by its measured gap, and were 0.45 eV off for electrons and 0.53 for holes (root mean square), with the largest misses on wide gaps. Their differences between two substrates under one metal beat predicting none, though for electrons only narrowly without the gaps of over 5 eV, but those between two metals on one substrate didn't: they were 0.44 eV off against 0.38, though 70% of those measured at 0.2 eV or more had the right sign. The works were compared with those of 62 pairs, mostly from liquid drops on ceramics or glass and then raised by 28% (the median by which the solid metals' calculated surface energies exceed their liquids' measured surface tensions), and were 0.76 J/m² too high on average, most of all on nitrides, SiC and diamond, and their differences were worse than predicting none (1.04 against 0.54 J/m²). The dipole is unchecked. Where two metals' barriers were calculated to differ by 0.65 eV or more, the measured difference was typically a third of that, so a ranking of metals is the calculation's, and may not hold in real contacts. The 25 electron barriers that were calculated at 0.6 eV or less, with 1.5 eV or more for holes, were 0.5 eV too low on average. About a fifth of the library was added after this comparison: most of its magnets, ordered alloys and semimetals, every crystal of over 24 atoms, and those with Pr, Nd or a noble gas. Eleven electron barriers with those metals, seven of them Cr's, were then 0.77 eV off, or 0.43 without Cr on BN, which was 2.2 eV too low. Three more were stopped unfinished.", "properties": {"electron barrier": {"bar": "missed, with an error in a change of substrate of 0.63 eV, against a bar of 0.40 and 1.31 for predicting no change", "least_change_taken_as_resolved": "0.65 eV"}, "hole barrier": {"bar": "missed, with an error in a change of substrate of 0.80 eV, against a bar of 0.40 and 1.71 for predicting no change", "least_change_taken_as_resolved": "0.8 eV"}}, "failed": {"a barrier's change between two metals on one substrate": "an error of 0.44 eV, against a bar of 0.40 and 0.38 for predicting no change", "work of separation": "an error in a change of 1.04 J/m², against a bar of 0.45 and 0.54 for predicting no change"}}, "known_limit": "Against measurements of liquid metals on crystals with a gap, this method's works of separation did worse than predicting no change. They are those of ideal, clean faces, and can be many times the measured ones, above all on diamond, SiC and nitrides. Our DFT code often warns that a k-mesh, which is shifted off Γ, lacks the crystal's symmetry. For 107 bulk crystals with that warning, the HSE06 gaps were within 0.1 eV of VASP's. Its effect on the slabs is untested.", "warnings": ["Nothing tests how far the two crystals would react in time, or whether this interface could be grown. Other faces, endings or oxygen contents can give very different values."], "caution": "Some of these results are doubtful; see the notes after them.", "substrate": {"formula": "AlP", "space_group": "F-43m", "lattice_lengths_A": [5.464, 5.464, 5.464], "face": "(111)A", "cells_in_the_ending": 4, "outer_planes_before_relaxing": "P, Al₄ at 2.4 Å", "on_the_relaxed_bare_face": "each element's outermost atom lies at a depth of 0.0 Å for P and 1.5 Å for Al", "hse06_gap_eV": 2.27, "r2scan_rvv10_gap_without_spin_orbit_coupling_eV": 1.86, "spin_orbit_coupling_included": false, "bare_ionisation_energy_eV": 6.47, "bare_electron_affinity_eV": 4.2}, "film": {"formula": "Hf2S", "space_group": "P6_3/mmc", "lattice_lengths_A": [3.366, 3.366, 11.71], "face": "(10-10)", "cells_in_the_ending": 1, "outer_planes_before_relaxing": "S, Hf₂ at 1.0 Å, Hf₂ at 1.9 Å, S₂ at 2.9 Å (the cut goes through a plane of S₂, and leaves it partly filled, with S)", "on_the_relaxed_bare_face": "each element's outermost atom lies at a depth of 0.0 Å for S and 1.1 Å for Hf", "note": "The lattice lengths are the unstrained crystal's, and the bare levels the strained film's.", "bare_work_function_eV": 4.32}, "fit": "4 cells of Hf₂S(10-10) on 12 of AlP(111)A, with [2-42-3] along [2-1-1], in 155.1 Å² and 264 atoms; the film is strained by −0.6% and −1.0% in the plane and +0.6% along its normal", "values": {"electron_barrier_eV": 0.48, "hole_barrier_eV": 1.79, "work_of_separation_J_per_m2": 2.07, "shortest_distance_across_A": 2.3, "interface_dipole_eV": -0.36}, "standard_errors": {"electron_barrier_eV": 0.05, "hole_barrier_eV": 0.05, "interface_dipole_eV": 0.05}, "definitions": {"electron_barrier_eV": "The substrate's conduction edge less the Fermi level.", "hole_barrier_eV": "The Fermi level less the substrate's valence edge.", "work_of_separation_J_per_m2": "The energy to part the interface into two relaxed slabs, with the film still strained.", "shortest_distance_across_A": "The shortest distance between an atom of the substrate and one of the film.", "interface_dipole_eV": "How far joining raises the film's levels against the substrate's, from where a common vacuum level puts them.", "standard_errors": "Rough allowances for tied endings, a field in a slab, charge in r²SCAN's bands or a semimetal's gap on the k-mesh. They aren't statistical, and leave out the method's own error."}, "search": ["the learned potential PET-MAD, with D3's dispersion, relaxed 32 placings of 2 pairs of endings, and has a work of separation of 2.04 J/m² for this one", "AlP(111)A is made neutral by a partly filled outer plane, and ends, before relaxing and in 4 cells of its face, in P, Al₄ at 2.4 Å", "Hf₂S ends, before relaxing and in one cell of its face, in S, Hf₂ at 1.0 Å, Hf₂ at 1.9 Å, S₂ at 2.9 Å (the cut goes through a plane of S₂, and leaves it partly filled, with S)"], "other_endings": ["in the same DFT with AlP ending in Al₃, P₄ at 0.8 Å, which ranks 0.48 J/m² behind: electron barrier 0.74 eV, hole barrier 1.53 eV, dipole +0.46 eV and work of separation 1.36 J/m², with a bare ionisation energy of 5.39 eV for AlP and S–Al nearest across (its joined cell's furthest atom, of P, moved 1.77 Å; less sure, for a rearranged joined cell)"], "bonding": "shortest distance across 2.30 Å (S–Al, the film's atom first); contacts within 1.17 times their covalent radii and 0.7 Å of both atoms' shortest: S–Al 2.6 per nm² at 2.30–2.35 Å, Hf–P 7.1 per nm² at 2.43–3.05 Å, Hf–Al 7.7 per nm² at 3.03–3.42 Å", "structure": {"cell_A": [[11.59, 6.692, 0.0], [-11.59, 6.692, 0.0], [0.0, 0.0, 48.0]], "symbols": "P P P Al Al Al Al P P P P Al Al Al Al P P P P Al Al Al Al P P P P Al Al Al Al P P P P Al Al Al Al P P P P Al Al Al Al P P P P Al Al Al Al P P P P Al Al Al Al P P P P Al Al Al Al P P P P Al Al Al Al P P P P Al Al Al Al P P P P Al Al Al Al P P P P Al Al Al Al P P P P Al Al Al Al P P P P Al Al Al Al P P P P Al Al Al Al P P P P Al Al Al Al P P P P Al Al Al Al P P P P Al Al Al Al P P P P Al Al Al Al P P P P Al Al Al Al P S Hf Hf Hf Hf S S Hf Hf Hf Hf S S Hf Hf Hf Hf S S Hf Hf Hf Hf S S Hf Hf Hf Hf S S Hf Hf Hf Hf S S Hf Hf Hf Hf S S Hf Hf Hf Hf S S Hf Hf Hf Hf S S Hf Hf Hf Hf S S Hf Hf Hf Hf S S Hf Hf Hf Hf S S Hf Hf Hf Hf S S Hf Hf Hf Hf S S Hf Hf Hf Hf S S Hf Hf Hf Hf S", "substrate_atoms": 168, "positions_from_the_learned_potential_A": [[0.04, 8.95, 7.31], [1.93, 12.22, 7.31], [3.82, 8.95, 7.31], [0.4, 0.23, 8.3], [-1.93, 9.58, 8.3], [-8.13, 6.93, 8.3], [1.93, 10.04, 8.27], [1.93, 10.04, 10.65], [-7.71, 6.68, 10.62], [-1.93, 10.07, 10.62], [11.57, 6.68, 10.62], [-1.93, 7.81, 11.42], [0.02, 11.15, 11.41], [1.93, 7.83, 11.41], [3.85, 11.15, 11.41], [3.86, 11.15, 13.78], [1.93, 7.81, 13.78], [0.0, 11.15, 13.78], [-1.93, 7.81, 13.78], [0.0, 8.92, 14.57], [1.93, 12.27, 14.57], [3.86, 8.92, 14.57], [-5.8, 5.58, 14.57], [-5.8, 5.58, 16.94], [3.86, 8.92, 16.94], [1.93, 12.27, 16.94], [0.0, 8.92, 16.94], [1.93, 10.04, 17.72], [-7.73, 6.69, 17.72], [-1.93, 10.04, 17.72], [-0.0, 13.38, 17.72], [0.0, 0.0, 20.09], [-1.93, 10.04, 20.09], [-7.73, 6.69, 20.09], [1.93, 10.04, 20.09], [3.86, 11.15, 20.88], [1.93, 7.81, 20.88], [0.0, 11.15, 20.88], [-1.93, 7.81, 20.88], [-1.98, 7.77, 23.27], [-0.06, 11.11, 23.21], [1.99, 7.78, 23.26], [-7.69, 4.46, 23.25], [-5.75, 5.64, 23.95], [3.86, 8.96, 24.12], [1.9, 12.2, 23.88], [0.02, 8.86, 23.91], [0.06, 8.75, 26.22], [1.87, 12.04, 26.2], [3.89, 9.01, 26.57], [-5.63, 5.72, 26.3], [-3.76, 6.76, 27.59], [-5.64, 3.44, 26.77], [-7.77, 6.47, 26.82], [1.76, 9.9, 27.41], [5.05, 4.35, 29.3], [3.9, 2.26, 7.31], [5.79, 5.53, 7.31], [-3.9, 8.95, 7.31], [4.26, 6.93, 8.3], [1.93, 2.89, 8.3], [7.33, 6.93, 8.3], [5.79, 3.35, 8.27], [5.8, 3.35, 10.65], [7.75, 6.68, 10.62], [1.93, 3.37, 10.62], [3.84, 6.68, 10.62], [1.93, 1.12, 11.42], [3.88, 4.46, 11.41], [-5.79, 7.83, 11.41], [7.71, 4.46, 11.41], [-3.86, 11.15, 13.78], [-5.8, 7.81, 13.78], [3.86, 4.46, 13.78], [1.93, 1.12, 13.78], [3.86, 2.23, 14.57], [5.8, 5.58, 14.57], [-3.86, 8.92, 14.57], [9.66, 5.58, 14.57], [9.66, 5.58, 16.94], [-3.86, 8.92, 16.94], [5.8, 5.58, 16.94], [3.86, 2.23, 16.94], [5.8, 3.35, 17.72], [7.73, 6.69, 17.72], [1.93, 3.35, 17.72], [3.86, 6.69, 17.72], [3.86, 6.69, 20.09], [1.93, 3.35, 20.09], [7.73, 6.69, 20.09], [5.8, 3.35, 20.09], [-3.86, 11.15, 20.88], [-5.8, 7.81, 20.88], [3.86, 4.46, 20.88], [1.93, 1.12, 20.88], [-9.65, 7.78, 23.24], [3.84, 4.43, 23.3], [-5.79, 7.88, 23.27], [7.71, 4.46, 23.28], [9.63, 5.61, 24.0], [-3.86, 8.93, 24.16], [5.77, 5.58, 24.03], [-7.76, 8.9, 24.11], [-7.8, 8.83, 26.56], [5.71, 5.63, 26.36], [-3.84, 8.97, 26.61], [9.66, 5.65, 26.39], [0.13, 0.08, 26.76], [-1.76, 10.04, 26.94], [7.63, 6.51, 27.41], [5.7, 3.44, 27.21], [-1.07, 6.94, 29.17], [-3.83, 2.26, 7.31], [-1.93, 5.53, 7.31], [-0.04, 2.26, 7.31], [-3.46, 6.93, 8.3], [5.79, 9.58, 8.3], [-0.4, 6.93, 8.3], [-1.93, 3.35, 8.27], [-1.93, 3.35, 10.65], [0.02, 6.68, 10.62], [-5.8, 3.37, 10.62], [-3.88, 6.68, 10.62], [5.79, 7.81, 11.42], [-3.85, 4.46, 11.41], [-1.93, 1.14, 11.41], [-0.02, 4.46, 11.41], [0.0, 4.46, 13.78], [-1.93, 1.12, 13.78], [-3.86, 4.46, 13.78], [5.8, 7.81, 13.78], [-3.86, 2.23, 14.57], [-1.93, 5.58, 14.57], [-0.0, 2.23, 14.57], [1.93, 5.58, 14.57], [1.93, 5.58, 16.94], [0.0, 2.23, 16.94], [-1.93, 5.58, 16.94], [-3.86, 2.23, 16.94], [-1.93, 3.35, 17.72], [0.0, 6.69, 17.72], [5.8, 10.04, 17.72], [-3.86, 6.69, 17.72], [-3.86, 6.69, 20.09], [-5.8, 3.35, 20.09], [0.0, 6.69, 20.09], [-1.93, 3.35, 20.09], [0.0, 4.46, 20.88], [-1.93, 1.12, 20.88], [-3.86, 4.46, 20.88], [5.8, 7.81, 20.88], [5.73, 7.79, 23.22], [-3.88, 4.42, 23.22], [-1.88, 1.14, 23.23], [0.04, 4.54, 23.27], [1.99, 5.59, 24.21], [0.06, 2.31, 23.95], [-1.98, 5.53, 24.02], [7.7, 8.84, 23.89], [7.67, 8.67, 26.21], [-2.07, 5.43, 26.42], [0.17, 2.36, 26.3], [2.05, 5.64, 26.67], [4.02, 6.84, 27.66], [2.01, 3.43, 27.6], [-0.1, 6.57, 27.08], [-1.98, 3.09, 26.81], [-0.69, 10.46, 28.95], [-2.25, 8.78, 40.69], [-1.64, 6.48, 39.61], [0.03, 9.4, 39.62], [-7.13, 7.0, 38.62], [2.63, 10.54, 38.61], [-0.8, 7.94, 37.68], [-9.49, 6.27, 37.79], [-3.12, 7.28, 36.72], [-1.38, 10.28, 36.71], [-8.64, 7.75, 35.75], [1.24, 11.48, 35.75], [-2.25, 8.78, 34.79], [0.65, 0.41, 34.76], [-1.67, 6.44, 33.81], [0.08, 9.46, 33.85], [-7.16, 6.91, 32.82], [2.67, 10.58, 32.72], [-0.83, 8.02, 31.96], [-9.46, 6.3, 31.82], [-3.11, 7.37, 30.78], [-1.52, 10.39, 31.21], [-8.61, 7.8, 29.87], [1.34, 11.48, 29.91], [-7.95, 5.49, 28.96], [6.44, 3.76, 40.69], [-4.54, 8.16, 39.61], [-2.86, 11.07, 39.62], [1.56, 1.99, 38.62], [-0.26, 12.22, 38.61], [-3.7, 9.62, 37.68], [-0.8, 1.25, 37.79], [-6.02, 8.95, 36.72], [7.31, 5.26, 36.71], [0.05, 2.73, 35.75], [9.93, 6.46, 35.75], [6.44, 3.76, 34.79], [-2.25, 2.09, 34.76], [-4.57, 8.11, 33.81], [-2.84, 11.12, 33.87], [1.54, 1.94, 32.78], [-0.18, 12.34, 32.85], [-3.82, 9.62, 31.83], [-0.79, 1.23, 31.79], [-6.09, 8.99, 30.94], [7.18, 5.26, 30.78], [0.15, 2.77, 29.93], [9.89, 6.37, 29.79], [0.65, 0.39, 28.99], [3.54, 5.43, 40.69], [4.16, 3.14, 39.61], [5.83, 6.05, 39.62], [-1.34, 3.66, 38.62], [8.43, 7.2, 38.61], [4.99, 4.6, 37.68], [-3.7, 2.92, 37.79], [2.67, 3.93, 36.72], [4.41, 6.93, 36.71], [-2.84, 4.41, 35.75], [7.04, 8.13, 35.75], [3.54, 5.43, 34.79], [-5.15, 3.76, 34.76], [4.12, 3.08, 33.85], [5.87, 6.13, 33.84], [-1.39, 3.56, 32.84], [8.5, 7.24, 32.76], [4.97, 4.65, 32.05], [-3.67, 2.94, 31.79], [2.76, 3.96, 30.78], [4.43, 6.84, 30.72], [-2.74, 4.55, 29.84], [7.06, 8.1, 29.87], [-2.16, 2.2, 29.0], [0.65, 7.1, 40.69], [1.26, 4.81, 39.61], [2.93, 7.73, 39.62], [-4.24, 5.33, 38.62], [5.53, 8.87, 38.61], [2.09, 6.27, 37.68], [-6.59, 4.59, 37.79], [-0.22, 5.6, 36.72], [1.51, 8.61, 36.71], [-5.74, 6.08, 35.75], [4.14, 9.8, 35.75], [0.65, 7.11, 34.79], [-8.05, 5.43, 34.76], [1.24, 4.78, 33.81], [2.96, 7.76, 33.75], [-4.27, 5.27, 32.76], [5.57, 8.93, 32.74], [2.14, 6.31, 31.74], [-6.6, 4.55, 31.76], [-0.16, 5.56, 31.05], [1.33, 8.54, 30.61], [-5.67, 6.13, 29.91], [4.04, 9.62, 29.59], [-5.12, 3.74, 29.0]], "relaxed_positions_A": [[0.04, 8.95, 7.31], [1.93, 12.22, 7.31], [3.82, 8.95, 7.31], [0.4, 0.23, 8.3], [-1.93, 9.58, 8.3], [-8.13, 6.93, 8.3], [1.93, 10.04, 8.27], [1.93, 10.04, 10.65], [-7.71, 6.68, 10.62], [-1.93, 10.07, 10.62], [11.57, 6.68, 10.62], [-1.93, 7.81, 11.42], [0.02, 11.15, 11.41], [1.93, 7.83, 11.41], [3.85, 11.15, 11.41], [3.86, 11.15, 13.78], [1.93, 7.81, 13.78], [0.0, 11.15, 13.78], [-1.93, 7.81, 13.78], [0.0, 8.92, 14.57], [1.93, 12.27, 14.57], [3.86, 8.92, 14.57], [-5.8, 5.58, 14.57], [-5.8, 5.58, 16.94], [3.86, 8.92, 16.94], [1.93, 12.27, 16.94], [0.0, 8.92, 16.94], [1.93, 10.04, 17.72], [-7.73, 6.69, 17.72], [-1.93, 10.04, 17.72], [0.0, 13.38, 17.72], [0.0, 0.0, 20.09], [-1.93, 10.04, 20.09], [-7.73, 6.69, 20.09], [1.93, 10.04, 20.09], [3.86, 11.15, 20.88], [1.93, 7.81, 20.88], [0.0, 11.15, 20.88], [-1.93, 7.81, 20.88], [-1.97, 7.78, 23.28], [-0.06, 11.11, 23.22], [1.99, 7.78, 23.27], [-7.68, 4.47, 23.25], [-5.74, 5.65, 23.99], [3.85, 8.96, 24.12], [1.9, 12.2, 23.89], [0.03, 8.85, 23.94], [0.06, 8.71, 26.26], [1.87, 12.05, 26.21], [3.88, 9.03, 26.58], [-5.61, 5.75, 26.35], [-3.71, 6.8, 27.69], [-5.64, 3.45, 26.79], [-7.76, 6.48, 26.85], [1.76, 9.9, 27.43], [5.07, 4.37, 29.31], [3.9, 2.26, 7.31], [5.79, 5.53, 7.31], [-3.9, 8.95, 7.31], [4.26, 6.93, 8.3], [1.93, 2.89, 8.3], [7.33, 6.93, 8.3], [5.79, 3.35, 8.27], [5.8, 3.35, 10.65], [7.75, 6.68, 10.62], [1.93, 3.37, 10.62], [3.84, 6.68, 10.62], [1.93, 1.12, 11.42], [3.88, 4.46, 11.41], [-5.79, 7.83, 11.41], [7.71, 4.46, 11.41], [-3.86, 11.15, 13.78], [-5.8, 7.81, 13.78], [3.86, 4.46, 13.78], [1.93, 1.12, 13.78], [3.86, 2.23, 14.57], [5.8, 5.58, 14.57], [-3.86, 8.92, 14.57], [9.66, 5.58, 14.57], [9.66, 5.58, 16.94], [-3.86, 8.92, 16.94], [5.8, 5.58, 16.94], [3.86, 2.23, 16.94], [5.8, 3.35, 17.72], [7.73, 6.69, 17.72], [1.93, 3.35, 17.72], [3.86, 6.69, 17.72], [3.86, 6.69, 20.09], [1.93, 3.35, 20.09], [7.73, 6.69, 20.09], [5.8, 3.35, 20.09], [-3.86, 11.15, 20.88], [-5.8, 7.81, 20.88], [3.86, 4.46, 20.88], [1.93, 1.12, 20.88], [-9.64, 7.78, 23.24], [3.84, 4.44, 23.29], [-5.79, 7.88, 23.27], [7.71, 4.46, 23.28], [9.63, 5.61, 24.02], [-3.85, 8.93, 24.17], [5.77, 5.59, 24.05], [-7.75, 8.91, 24.12], [-7.78, 8.84, 26.56], [5.71, 5.64, 26.38], [-3.85, 8.97, 26.62], [9.67, 5.63, 26.43], [0.12, 0.07, 26.78], [-1.77, 10.0, 26.99], [7.64, 6.49, 27.44], [5.7, 3.45, 27.23], [-1.16, 6.91, 29.16], [-3.83, 2.26, 7.31], [-1.93, 5.53, 7.31], [-0.04, 2.26, 7.31], [-3.46, 6.93, 8.3], [5.79, 9.58, 8.3], [-0.4, 6.93, 8.3], [-1.93, 3.35, 8.27], [-1.93, 3.35, 10.65], [0.02, 6.68, 10.62], [-5.8, 3.37, 10.62], [-3.88, 6.68, 10.62], [5.79, 7.81, 11.42], [-3.85, 4.46, 11.41], [-1.93, 1.14, 11.41], [-0.02, 4.46, 11.41], [0.0, 4.46, 13.78], [-1.93, 1.12, 13.78], [-3.86, 4.46, 13.78], [5.8, 7.81, 13.78], [-3.86, 2.23, 14.57], [-1.93, 5.58, 14.57], [0.0, 2.23, 14.57], [1.93, 5.58, 14.57], [1.93, 5.58, 16.94], [0.0, 2.23, 16.94], [-1.93, 5.58, 16.94], [-3.86, 2.23, 16.94], [-1.93, 3.35, 17.72], [0.0, 6.69, 17.72], [5.8, 10.04, 17.72], [-3.86, 6.69, 17.72], [-3.86, 6.69, 20.09], [-5.8, 3.35, 20.09], [0.0, 6.69, 20.09], [-1.93, 3.35, 20.09], [0.0, 4.46, 20.88], [-1.93, 1.12, 20.88], [-3.86, 4.46, 20.88], [5.8, 7.81, 20.88], [5.72, 7.8, 23.22], [-3.88, 4.42, 23.23], [-1.88, 1.14, 23.24], [0.04, 4.55, 23.27], [1.98, 5.59, 24.23], [0.07, 2.31, 23.97], [-1.98, 5.53, 24.04], [7.7, 8.84, 23.91], [7.66, 8.66, 26.24], [-2.08, 5.42, 26.43], [0.17, 2.37, 26.33], [2.07, 5.63, 26.68], [4.01, 6.88, 27.69], [2.04, 3.41, 27.63], [-0.09, 6.5, 27.11], [-1.98, 3.1, 26.82], [-0.59, 10.48, 28.93], [-2.26, 8.78, 40.68], [-1.65, 6.49, 39.6], [0.03, 9.4, 39.61], [-7.14, 7.01, 38.6], [2.62, 10.55, 38.6], [-0.81, 7.95, 37.67], [-9.5, 6.27, 37.78], [-3.13, 7.28, 36.7], [-1.39, 10.29, 36.7], [-8.65, 7.76, 35.74], [1.23, 11.48, 35.74], [-2.26, 8.78, 34.77], [0.64, 0.42, 34.75], [-1.68, 6.44, 33.79], [0.07, 9.47, 33.82], [-7.17, 6.9, 32.83], [2.67, 10.59, 32.73], [-0.82, 8.01, 31.94], [-9.47, 6.31, 31.87], [-3.11, 7.42, 30.77], [-1.56, 10.38, 31.16], [-8.64, 7.75, 29.94], [1.37, 11.51, 29.98], [-7.94, 5.48, 28.96], [6.43, 3.76, 40.68], [-4.55, 8.16, 39.6], [-2.87, 11.08, 39.61], [1.55, 1.99, 38.6], [-0.27, 12.22, 38.6], [-3.71, 9.62, 37.67], [-0.81, 1.25, 37.78], [-6.03, 8.96, 36.7], [7.3, 5.27, 36.7], [0.05, 2.74, 35.74], [9.93, 6.47, 35.74], [6.43, 3.77, 34.77], [-2.26, 2.09, 34.75], [-4.58, 8.13, 33.81], [-2.87, 11.11, 33.84], [1.51, 1.95, 32.78], [-0.21, 12.35, 32.84], [-3.84, 9.63, 31.85], [-0.8, 1.24, 31.77], [-6.1, 8.99, 30.89], [7.17, 5.24, 30.75], [0.15, 2.77, 29.92], [9.91, 6.36, 29.79], [0.64, 0.38, 28.99], [3.53, 5.44, 40.68], [4.15, 3.14, 39.6], [5.82, 6.06, 39.61], [-1.35, 3.66, 38.6], [8.42, 7.2, 38.6], [4.98, 4.6, 37.67], [-3.71, 2.93, 37.78], [2.67, 3.94, 36.7], [4.4, 6.94, 36.7], [-2.85, 4.41, 35.74], [7.03, 8.14, 35.74], [3.53, 5.44, 34.77], [-5.16, 3.76, 34.75], [4.11, 3.09, 33.83], [5.87, 6.13, 33.82], [-1.39, 3.57, 32.84], [8.49, 7.25, 32.75], [4.97, 4.64, 32.02], [-3.67, 2.96, 31.79], [2.78, 3.97, 30.74], [4.45, 6.82, 30.69], [-2.78, 4.52, 29.87], [7.07, 8.13, 29.92], [-2.15, 2.21, 28.99], [0.64, 7.11, 40.68], [1.25, 4.82, 39.6], [2.92, 7.73, 39.61], [-4.24, 5.34, 38.6], [5.52, 8.88, 38.6], [2.08, 6.28, 37.67], [-6.6, 4.6, 37.78], [-0.23, 5.61, 36.7], [1.5, 8.61, 36.7], [-5.75, 6.08, 35.74], [4.13, 9.81, 35.74], [0.64, 7.11, 34.77], [-8.05, 5.44, 34.75], [1.25, 4.8, 33.79], [2.95, 7.76, 33.75], [-4.29, 5.28, 32.77], [5.57, 8.95, 32.75], [2.16, 6.32, 31.74], [-6.61, 4.55, 31.75], [-0.12, 5.56, 31.01], [1.33, 8.54, 30.62], [-5.69, 6.14, 29.92], [4.05, 9.61, 29.57], [-5.13, 3.75, 29.01]], "largest_force_eV_per_A": 0.077}, "notes_on_the_results": {"warnings": ["The slab of AlP carries a field, by which its levels are put 0.34 eV lower at the interface than in its middle. The values are less sure for that.", "Alone, the slab of AlP has states deep in its gap, as a face that isn't fully reconstructed does. Its bare levels, the dipole and the work may therefore be far from a real surface's, and so may the line-up where the crystals hardly bond.", "The joined cell has rearranged, moving an atom of P in AlP by 3.0 Å, and another search could end elsewhere.", "Alone, the slab of AlP has rearranged, moving an atom of P by 2.5 Å. Its bare levels are that slab's, and the work is measured against it."]}, "run_times": ["structure search with the learned potential PET-MAD and D3 (264 atoms): 691 s on 16 vCPUs (AMD EPYC).", "r²SCAN+rVV10 potentials and edges of a bulk crystal in our DFT code (2 atoms): 12 s on 16 vCPUs (AMD EPYC).", "HSE06 band edges of a bulk crystal in our DFT code (2 atoms): 4 s on 16 vCPUs (AMD EPYC).", "r²SCAN+rVV10 relaxation of a slab in our DFT code, 5 runs (96 to 264 atoms): 110 to 2,116 s each on 16 vCPUs (AMD EPYC, Intel Xeon).", "r²SCAN+rVV10 single point of a slab in our DFT code, 2 runs (264 atoms): 796 to 870 s each on 60 vCPUs (AMD EPYC, Intel Xeon).", "r²SCAN+rVV10 single point of a slab in our DFT code, 3 runs (96 to 168 atoms): 167 to 224 s each on 16 vCPUs (AMD EPYC)."]}